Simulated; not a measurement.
{"formula": "Sc4NiIn12", "space_group": "Im-3m", "property": "orbital make-up of the electronic states", "method": {"name": "r²SCAN, with Löwdin's projections of the states", "program": "our DFT code", "known_error": "In our tests on 61 crystals, our DFT code and VASP agreed within 0.05 eV on a centre and 1 point on a share nine times in ten, but another choice of orbitals often changes a share by 10 to 60% of itself, and typically moves a centre by 0.1 eV, or by 0.3 for an early metal's d and 0.7 for a metal's p."}, "notes": ["Our DFT code projects the states on free atoms' orbitals, made orthogonal by Löwdin's method, and our own script averages over energy, so counts and shares are approximate.", "A shell's centre is the mean energy of the middle 80% of its filled states, over all its element's atoms, and its marks are the means around their 10% and 90% points. Its count includes its share of the bonds, so a formally empty shell has one too.", "Energies are from the Fermi level, and states are counted down to −12 eV, or −17 for Sc 3d, In 5s and In 5p. A shell may have gaps between its marks, so its centre is a mean and needn't be a level. Weight in a distant band can pull a mark far out, and the centre too.", "Densities of states are of both spins, and are converged to about 5%, except beside narrow peaks and in dips. Those at the Fermi level are averaged over about 0.1 eV, so beside a steep edge they take in its tail.", "The rest of the states lies in shells that aren't named, such as most elements' outer s, or in no orbital, as between the atoms. Most metals' empty p shells aren't projected on, so their neighbours' counts and shares take in part of that weight.", "The d shell of Sc is wide enough to take in part of the neighbours' states, so its weight in the filled states and at the Fermi level can be too high.", "These states are calculated without spin–orbit coupling, which would split In 5p."], "values": {"filled_shells": {"Sc 3d": {"electrons_per_atom": 1.9, "centre_eV": -1.8, "lower_mark_eV": -5.2, "upper_mark_eV": -0.4}, "Ni 3d": {"electrons_per_atom": 9.0, "centre_eV": -2.36, "lower_mark_eV": -3.4, "upper_mark_eV": -1.4}, "In 5s": {"electrons_per_atom": 1.1, "centre_eV": -5.9, "lower_mark_eV": -9.3, "upper_mark_eV": -2.0}, "In 5p": {"electrons_per_atom": 2.1, "centre_eV": -3.6, "lower_mark_eV": -7.9, "upper_mark_eV": -1.0}}, "states_at_the_fermi_level_per_eV_per_atom": 0.32, "mean_states_per_eV_per_atom_in_ranges_from_the_fermi_level": {"−1.5 to 0 eV": 0.44, "−0.3 to 0 eV": 0.29, "0 to 0.3 eV": 0.42, "0 to 1.5 eV": 0.76}, "shares_at_the_fermi_level_percent": {"Sc 3d": 46, "In 5p": 31, "In 5s": 13, "Ni 3d": 5, "the rest": 4}, "states_at_the_fermi_level_per_eV_per_atom_of_its_element": {"Sc 3d": 0.64, "Ni 3d": 0.28, "In 5s": 0.06, "In 5p": 0.14}}, "structure": {"cell": {"a": 9.098}, "sites": [["Sc", "8c", 0.25, 0.25, 0.25], ["Ni", "2a", 0, 0, 0], ["In", "12d", 0.25, 0, 0.5], ["In", "12e", 0.2748, 0, 0]], "relaxed_in": "r²SCAN", "starting_structure": "a guess, made by putting other elements into a known structure and scaling its cell"}, "ground_state": {"method": "r²SCAN", "program": "our DFT code", "energy_above_hull_meV_per_atom": 62, "magnetic_order": "none"}, "notes_on_the_results": {"notes": ["Within 1.5 eV of the Fermi level the density of states, per eV and atom and averaged over about 0.1 eV, is highest (1.83) at the upper end of that range. Within 1.5 eV of the Fermi level it is lowest (0.24) at −0.05 eV."]}, "run_times": {"this_property": ["Our DFT code, r²SCAN single point with density of states (17 atoms, 6×6×6 k-mesh, 10×10×10 k-mesh for the density of states): 35 s on 16 vCPUs (Intel Xeon)."]}}